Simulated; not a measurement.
{"property": "local vibrational modes of a defect", "host": "hexagonal La₂O₃", "formula": "La2O3", "defect": "Ge on a site of La paired with an interstitial O", "symbol": "Ge_La–O_i", "charge": "-1", "space_group_of_the_host": "P-3m1", "series": ["Local modes of an interstitial O paired with another defect, in hexagonal La₂O₃", "Local modes of Ge_La–O_i in hexagonal La₂O₃, by charge", "Local modes of Ge_La–O_i(-1) across hosts"], "method": "Every value is calculated by DFT, and not measured, in the plane-wave PAW program VASP 6.6.1, and is in the meta-GGA r²SCAN unless it's under another method's name. The cell has 70 sites, on the lattice of r²SCAN in our DFT code, with one mean-value k-point, a cutoff of 500 eV and the PAW files Ge_d, La_GW and O_GW_new. Its charge has a uniform background, and its forces no correction for that. Each run began with a rough one in PBEsol, from neutral atoms, whose mismatch in charge can set off a BRMIX warning there. The form and spin that it starts from were the lowest at this charge in HSE06, in a search of many sites, shapes and spins in our DFT code, on an earlier build, in which this charge is stable for some Fermi levels. That leaves out states whose carrier spreads into the host's bands. Such a search misses a lower form in about 4% of cases. r²SCAN relaxed that start, and moved the light atom (O#1) by ±0.02 Å along three axes. The other force constants began as the perfect supercell's in r²SCAN, with guessed springs for new bonds. Those that a local mode needs were then calculated, by further moves along it, until at least 95% of it lay along calculated moves. That analysis is by our own code. To compare methods, the screened hybrid HSE06 and the GGAs PBEsol and RPBE were each set to relax the defect in that cell, and to move it there along the highest of those modes, up to three (only the highest of a degenerate set), allowing for a small change in their shape. All keep that one lattice. Each method's own would change its values. There is no dispersion term, spin–orbit coupling, temperature or zero-point expansion of the lattice.", "lab_check": "For modes of heavier atoms, r²SCAN passed a check against 45 measured lines in semiconductors, with none in an oxide. It found no mode for one. Its harmonic values of the rest were 2.0% off on average and 9% at worst, and its changes between defects in one host were 8% off, with the right sign in 269 of the 270 that were over 3%. HSE06 was about 2% off, and PBEsol and RPBE 3 to 4% too low. Over both H and heavier atoms, 45 isotope shifts were 4.6% off. Most of the measured lines were read in abstracts, reviews and tables, and no mode in a gap of the host's bands was among them.", "known_error": "In 95 defects in oxides, nitrides and other crystals with wide gaps, a cell of about twice this size changed local modes by 0.5% on average and 2.6% at most, but for one that relaxed otherwise. A 2×2×2 k-mesh changed those of about 120 defects by 0.2% on average and 3% at most. Harder PAW files at 950 eV changed 115 defects' modes by 0.5% on average and 7% at most. Moving every atom changed three defects' by at most 0.2%. A mode near a band's edge can count as local in one cell and not in another, and one can be missed if it's weakly localised, above all in a gap, or if it lies mostly on a displaced neighbour. Under 1,000 cm⁻¹ HSE06's values, which come from its forces, are now and then rough. ", "definitions": "A local mode here lies outside the perfect crystal's phonon bands (over 1% above their top, or in a gap and 2.5% clear of them), and has at least 30% of its kinetic energy on the light atoms and their neighbours. The defect's other atoms may have modes of their own, which are given apart, and only where they were calculated and lie over 2% above the bands. The point group is that of the atoms within about 3 Å of the defect, to 0.05 Å. Modes that it makes degenerate are given as one, at their mean, since the cell's shape and its k-points can split them, and can lower the point group too. Wavenumbers are harmonic unless they're called anharmonic, and are for each element's commonest isotope. Whether a mode shows in infrared absorption or Raman scattering isn't calculated. A light atom's force constants and own wavenumbers are with every other atom held, along its three principal axes, and aren't lines of a spectrum. Its quartiles are those of the wavenumbers among which its kinetic energy along that axis is shared once all atoms move. Inside the host's bands these are rough, since they rest mostly on the perfect crystal's force constants, and are no sharp lines. A small v is a vacancy.", "notes": ["In the search r²SCAN preferred a somewhat different structure, so in r²SCAN this one may be metastable.", "As r²SCAN relaxed it, a distance about the light atoms changed by 0.43 Å, so this may not be the searched form."], "structure_in_r²SCAN": {"shape": "One Ge lies on a 7-fold site of La, with 4 O at 1.74 to 1.80 Å. One O lies between the sites, with 1 Ge at 1.74 Å, 3 La at 2.48 to 2.59 Å and 7 O at 2.48 to 2.88 Å. Those two atoms are 1.74 Å apart. Of the host's other atoms, these have drawn together: La–O from 3.68 to 2.53 Å and O–La from 3.68 to 2.72 Å. Of the host's other atoms, these have drawn apart: La–O from 2.45 to 3.74 Å.", "point_group": "C1, but within 0.15 Å of Cs", "atoms_Å": {"O#1": "0.000 0.000 0.000", "Ge#2": "0.102 -0.064 1.738", "La#3": "1.894 -1.122 -1.135", "O#4": "0.242 -0.140 -2.466", "La#5": "0.077 2.119 -1.482", "La#6": "-1.831 -1.095 -1.469", "O#7": "-2.433 1.317 0.047", "O#8": "-1.372 -0.935 2.265", "O#9": "2.510 1.271 0.069", "O#10": "0.134 1.647 2.287", "O#11": "0.234 -2.828 0.053", "O#12": "1.605 -0.947 2.191", "O#13": "0.151 -0.091 4.805", "O#14": "2.043 -1.229 -4.872", "O#15": "-1.909 -1.169 -3.968"}, "largest_force_left_eV/Å": 0.008}, "electrons_in_r²SCAN": {"net_spin_μB": 0, "least_gap_within_one_spin_at_the_k_point_eV": 4.1, "energies_of_other_net_spins_above_it_unrelaxed_eV": {"2 μB": 4.15}}, "top_of_the_host's_phonon_bands_in_r²SCAN": "552 cm⁻¹, from the force constants of a perfect cell of 120 sites. Those lack the long-range field of the longest longitudinal optical waves, which may lie higher, or in a gap. Without that field a gap among the optical bands can also close, and a mode in it then isn't listed.", "local_modes": [{"r²SCAN_wavenumber_cm⁻¹": 778, "degeneracy": 1, "lies": "41% above the host's phonon bands", "motion": "It mainly stretches Ge#2–O#1.", "shares_of_its_kinetic_energy": {"O#1": 0.82, "Ge#2": 0.09, "O#4": 0.03, "O#8": 0.02}, "moves_for_a_longest_of_1": {"O#1": "0.03 -0.02 1.00", "Ge#2": "-0.01 0.01 -0.15", "O#4": "0.00 0.00 -0.20", "O#8": "0.12 0.08 -0.07", "O#10": "0.00 -0.13 -0.07", "O#12": "-0.10 0.06 -0.03"}, "changes_of_bonds_with_those_moves": {"O#1–Ge#2": -1.15, "O#1–La#3": 0.43, "O#1–O#4": 1.19, "O#1–La#5": 0.59, "O#1–La#6": 0.58, "O#1–O#8": -0.94, "O#1–O#10": -0.93, "O#1–O#12": -0.88}, "direction_of_O#1's_move": "2° from the c axis", "isotopes_in_r²SCAN": [{"change": "¹⁸O in place of ¹⁶O at O#1", "wavenumber_cm⁻¹": 742, "shift_cm⁻¹": -36.0}], "by_method_cm⁻¹": {"r²SCAN": 778, "HSE06": 786, "PBEsol": 741, "RPBE": 742}, "methods'_range_as_%_of_their_mean": 6.0}, {"r²SCAN_wavenumber_cm⁻¹": 673, "degeneracy": 1, "lies": "22% above the host's phonon bands", "motion": "It's mostly a motion of other atoms, with under a tenth of its kinetic energy on O#1.", "shares_of_its_kinetic_energy": {"O#8": 0.51, "O#10": 0.24, "O#12": 0.11, "Ge#2": 0.07, "O#4": 0.02}, "moves_for_a_longest_of_1": {"O#1": "0.03 -0.01 0.15", "Ge#2": "0.07 0.01 -0.16", "O#4": "-0.02 0.01 -0.22", "O#7": "-0.06 0.02 0.03", "O#8": "-0.80 -0.48 0.37", "O#9": "0.06 0.04 0.00", "O#10": "0.01 0.64 0.25", "O#11": "-0.02 -0.08 0.01", "O#12": "0.40 -0.22 0.12", "O#13": "-0.05 0.00 0.04"}, "changes_of_bonds_with_those_moves": {"O#1–Ge#2": -0.3, "O#1–O#4": 0.36, "O#1–O#8": 0.74, "O#1–O#10": 0.46, "O#1–O#12": 0.25}, "isotopes_in_r²SCAN": [{"change": "¹⁸O in place of ¹⁶O at O#8", "no_value": "It then mixes with other modes, or no longer counts as local."}], "by_method_cm⁻¹": {"r²SCAN": 673, "HSE06": 686, "PBEsol": 645, "RPBE": 642}, "methods'_range_as_%_of_their_mean": 6.6}, {"r²SCAN_wavenumber_cm⁻¹": 652, "degeneracy": 1, "lies": "18% above the host's phonon bands", "motion": "It's mostly a motion of other atoms, with under a tenth of its kinetic energy on O#1.", "shares_of_its_kinetic_energy": {"O#10": 0.48, "O#8": 0.27, "Ge#2": 0.15, "O#12": 0.02}, "moves_for_a_longest_of_1": {"O#1": "-0.03 -0.05 0.02", "Ge#2": "-0.14 -0.21 -0.03", "O#7": "0.02 0.06 0.00", "O#8": "0.59 0.35 -0.29", "O#10": "0.01 0.92 0.39", "O#12": "0.17 -0.10 0.05", "O#13": "0.08 0.14 0.01"}, "changes_of_bonds_with_those_moves": {"O#1–O#8": -0.68, "O#1–O#10": 0.87, "O#1–O#12": 0.16}, "by_method_cm⁻¹": {"r²SCAN": 652, "HSE06": 661, "PBEsol": 622, "RPBE": 621}, "methods'_range_as_%_of_their_mean": 6.2}, {"r²SCAN_wavenumber_cm⁻¹": 636, "degeneracy": 1, "lies": "15% above the host's phonon bands", "motion": "It's mostly a motion of other atoms, with under a tenth of its kinetic energy on O#1.", "shares_of_its_kinetic_energy": {"O#12": 0.66, "Ge#2": 0.15, "O#10": 0.07, "O#8": 0.02}, "moves_for_a_longest_of_1": {"Ge#2": "-0.18 0.13 -0.02", "O#8": "0.14 0.09 -0.08", "O#9": "0.04 -0.04 0.02", "O#10": "-0.01 -0.30 -0.14", "O#11": "0.05 -0.01 0.03", "O#12": "0.84 -0.47 0.28", "O#13": "0.11 -0.08 0.01"}, "changes_of_bonds_with_those_moves": {"O#1–O#8": -0.18, "O#1–O#10": -0.31, "O#1–O#12": 0.85}, "isotopes_in_r²SCAN": [{"change": "¹⁸O in place of ¹⁶O at O#12", "wavenumber_cm⁻¹": 610, "shift_cm⁻¹": -25.8}]}, {"r²SCAN_wavenumber_cm⁻¹": 569, "degeneracy": 1, "lies": "3% above the host's phonon bands, but so near them that the longest longitudinal optical waves, which the cell lacks, may reach it", "motion": "It's mostly a motion of other atoms, with under a tenth of its kinetic energy on O#1.", "shares_of_its_kinetic_energy": {"O#4": 0.48, "O#15": 0.08, "O#14": 0.07, "O#1": 0.03}, "moves_for_a_longest_of_1": {"O#1": "-0.13 0.08 -0.20", "Ge#2": "-0.01 0.01 0.07", "O#4": "-0.26 0.13 -0.96", "O#7": "0.04 -0.02 -0.03", "O#8": "0.11 0.09 0.03", "O#9": "0.01 0.06 -0.01", "O#10": "-0.01 -0.15 0.02", "O#11": "-0.04 -0.05 -0.01", "O#12": "-0.05 0.01 0.09", "O#13": "-0.02 -0.01 0.15", "O#14": "-0.32 0.19 -0.01", "O#15": "0.35 0.22 -0.06"}, "changes_of_bonds_with_those_moves": {"O#1–Ge#2": 0.28, "O#1–O#4": 0.73, "O#1–La#5": -0.18, "O#1–La#6": -0.18, "O#1–O#7": -0.19, "O#1–O#9": 0.13, "O#1–O#11": 0.14, "O#1–O#12": 0.29}, "isotopes_in_r²SCAN": [{"change": "¹⁸O in place of ¹⁶O at O#1", "wavenumber_cm⁻¹": 568, "shift_cm⁻¹": -1.1}, {"change": "¹⁸O in place of ¹⁶O at O#4", "no_value": "It then mixes with other modes, or no longer counts as local."}]}], "light_atoms_in_r²SCAN": [{"atom": "O#1", "neighbours_Å": {"Ge#2": 1.742, "La#3": 2.477, "O#4": 2.482, "La#5": 2.587, "La#6": 2.591, "O#7": 2.767, "O#8": 2.808, "O#9": 2.814, "O#10": 2.821, "O#11": 2.838, "O#12": 2.876}, "principal_axes": [{"axis": "0.03 -0.02 1.00", "force_constant_eV/Å²": 30.5, "own_wavenumber_cm⁻¹": 720, "quartiles_cm⁻¹": [780, 780, 780]}, {"axis": "0.90 -0.44 -0.04", "force_constant_eV/Å²": 8.16, "own_wavenumber_cm⁻¹": 372, "quartiles_cm⁻¹": [310, 370, 440]}, {"axis": "0.45 0.90 0.01", "force_constant_eV/Å²": 6.47, "own_wavenumber_cm⁻¹": 332, "quartiles_cm⁻¹": [220, 320, 380]}]}], "bonds_by_method_Å": {"O#1–Ge#2": {"r²SCAN": 1.742, "HSE06": 1.734, "PBEsol": 1.751, "RPBE": 1.757}}, "host_crystal": {"primitive_cell_Å": ["3.9352 0.0000 0.0000", "-1.9676 3.4080 0.0000", "0.0000 0.0000 6.1270"], "supercell_matrices": {"70 sites": [[2, -1, 0], [-1, -3, -1], [1, 3, -1]]}}, "run_times": ["r²SCAN relaxation, force constants and local modes, in VASP, in the small cell (71 atoms): 21,242 s on 16 vCPUs (AMD EPYC).", "HSE06 relaxation and displacements, in VASP, in the small cell (71 atoms): 11,699 s on 32 vCPUs (AMD EPYC).", "PBEsol relaxation and displacements, in VASP, in the small cell (71 atoms): 3,090 s on 16 vCPUs (AMD EPYC).", "RPBE relaxation and displacements, in VASP, in the small cell (71 atoms): 2,864 s on 16 vCPUs (AMD EPYC).", "r²SCAN single point at another spin, in VASP, in the small cell (71 atoms): 399 s on 16 vCPUs (Intel Xeon)."]}